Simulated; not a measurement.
{"property": "segregation of a dopant, solute or vacancy to a planar fault", "host": "SiC", "host_structure": "6H", "fault": "single Shockley stacking fault (4,2) on (0 0 0 1)", "guest": "Zr on a site of Si, neutral", "series": ["Guests on sites of Si at the single Shockley stacking fault (4,2) on (0 0 0 1) in 6H-SiC"], "definition": "A segregation energy is that of the cell with the guest at a site, less that with it at the reference, 13.5 Å from the fault's middle. A negative one means that the fault binds the guest. The fault's numbers are Zhdanov's, counted towards the Si face. The record is for this charge alone, which needn't be the stable one. The perfect crystal has three unlike sites, of which two were tried far from the fault, and the reference is the lower, which is cubic. Far from the fault the hexagonal one lies 0.236 eV higher in r²SCAN, and that much of such a site's energy isn't the fault's doing.", "method": "r²SCAN, with plane waves and PAW, in a fixed periodic cell of 288 sites, in which the faults lie 30 Å apart and the guest 10.7 Å from its images. The learned potential PET-MAD, which knows no charge, relaxed 24 starts, with the guest or its neighbours pushed off each site. r²SCAN relaxed every atom, from each ideal site, shaken and without symmetry. The plane waves faded out smoothly about a cutoff of 390 eV, with Gaussian smearing of 0.01 eV, and energies are taken to zero width. The k-mesh was 2×2×1, shifted off Γ. The DFT code's search for lower electronic states ran on each final structure, and included magnetic ones. HSE06 and PBEsol repeated the main sites as single points on r²SCAN's structures, at 390 and 390 eV. The structures were scaled by 1.000 for PBEsol, which brings the pure host to that functional's own volume. There is no spin–orbit coupling, and no vibration or temperature. Neighbours are listed out to 2.30 Å, or to 1.22 times the nearest one's distance if that is more.", "known_errors": "No segregation energy has been checked against a measurement. Wider or longer cells moved ten guests' energies by 0.003 eV (3%) on average, and at most by 0.019. A search with about three times the starts, and harder shakes, changed one of 32 cases drawn at random by over 0.01 eV: an interstitial H, by 0.08. None of those guests had a lone pair.", "segregation_energy_on_the_site_nearest_the_fault's_middle_eV": {"r2SCAN": 0.204, "HSE06": 0.207, "PBEsol": 0.161}, "agreement": "The methods agree on the sign. They span 0.046, or 24% of their mean size.", "lowest_site_near_the_fault": {"height_ang": 4.09, "segregation_energy_eV": {"r2SCAN": -0.012, "HSE06": -0.012, "PBEsol": -0.012}}, "sites": [{"height_ang": -0.95, "segregation_energy_eV": {"r2SCAN": 0.204, "HSE06": 0.207, "PBEsol": 0.161}, "r2SCAN": {"without_the_guest": {"stacking": "cubic", "neighbours_ang": "4 C at 1.886", "bader_charge_e": 2.89}, "neighbours_ang": "3 C at 2.105, 1 C at 2.113", "move_off_the_site_ang": 0.01, "bader_charge_e": 2.02, "gap_on_a_mesh_that_misses_the_band_edges_eV": 2.5}}, {"height_ang": 1.57, "segregation_energy_eV": {"r2SCAN": 0.232, "HSE06": 0.227, "PBEsol": 0.205}, "r2SCAN": {"without_the_guest": {"stacking": "hexagonal", "neighbours_ang": "3 C at 1.886, 1 C at 1.894", "bader_charge_e": 2.89}, "neighbours_ang": "4 C at 2.107", "move_off_the_site_ang": 0.0, "bader_charge_e": 2.03, "gap_on_a_mesh_that_misses_the_band_edges_eV": 2.49}}, {"height_ang": -3.47, "segregation_energy_eV": {"r2SCAN": 0.22}, "r2SCAN": {"without_the_guest": {"stacking": "cubic", "neighbours_ang": "4 C at 1.886", "bader_charge_e": 2.89}, "neighbours_ang": "3 C at 2.105, 1 C at 2.113", "move_off_the_site_ang": 0.0, "bader_charge_e": 2.02, "gap_on_a_mesh_that_misses_the_band_edges_eV": 2.49}}, {"height_ang": 4.09, "segregation_energy_eV": {"r2SCAN": -0.012, "HSE06": -0.012, "PBEsol": -0.012}, "r2SCAN": {"without_the_guest": {"stacking": "cubic", "neighbours_ang": "4 C at 1.885", "bader_charge_e": 2.9}, "neighbours_ang": "3 C at 2.109, 1 C at 2.136", "move_off_the_site_ang": 0.07, "bader_charge_e": 2.06, "gap_on_a_mesh_that_misses_the_band_edges_eV": 2.52}}, {"height_ang": -13.54, "role": "the reference", "stands_at_eV": 0.0, "r2SCAN": {"without_the_guest": {"stacking": "cubic", "neighbours_ang": "4 C at 1.885", "bader_charge_e": 2.9}, "neighbours_ang": "3 C at 2.109, 1 C at 2.137", "move_off_the_site_ang": 0.07, "bader_charge_e": 2.06, "gap_on_a_mesh_that_misses_the_band_edges_eV": 2.56}}, {"height_ang": 14.16, "segregation_energy_eV": {"r2SCAN": 0.236}, "r2SCAN": {"without_the_guest": {"stacking": "hexagonal", "neighbours_ang": "3 C at 1.886, 1 C at 1.894", "bader_charge_e": 2.88}, "neighbours_ang": "4 C at 2.107", "move_off_the_site_ang": 0.0, "bader_charge_e": 2.03, "gap_on_a_mesh_that_misses_the_band_edges_eV": 2.55}}], "relaxation_volume_at_the_reference_from_the_cell's_pressure_r2SCAN_ang3": 10.8, "clean_fault_r2SCAN": {"energy_mJ_per_m2": 2.3, "expansion_along_the_normal_ang": 0.0, "volume_for_each_site_ang3": 10.33}, "perfect_crystal_r2SCAN": {"space_group": "P6_3mc (186)", "unstrained_cell_to_which_the_indices_refer": {"a_ang": 3.079, "b_ang": 3.079, "c_ang": 15.107, "alpha": 90.0, "beta": 90.0, "gamma": 120.0}, "bulk_modulus_at_fixed_shape_and_sites_GPa": 227, "unstrained_gap_eV": 2.4}, "structures_r2SCAN": {"about": "The atoms are those nearest the guest, in Å from it, with z along the fault's normal.", "cell_ang": [[9.236, -5.332, 0.0], [0.0, 10.664, 0.0], [-1.539, -0.889, 30.214]], "at_a_height_of_-0.95_ang": ["Zr 0.000 0.000 0.000", "C -1.715 -0.990 -0.712", "C 1.716 -0.990 -0.712", "C 0.000 1.981 -0.712", "C 0.000 0.000 2.113", "Si 1.552 2.711 -0.014", "Si 3.123 -0.012 -0.014", "Si -1.572 -2.699 -0.014", "Si 1.572 -2.699 -0.014", "Si -3.123 -0.012 -0.014", "Si -1.551 2.711 -0.014", "Si 1.556 0.899 2.566", "Si 0.000 -1.797 2.566", "Si -1.556 0.899 2.566", "Si -1.571 -0.907 -2.562", "Si 1.571 -0.907 -2.562", "Si 0.000 1.814 -2.562"], "at_the_reference": ["Zr 0.000 0.000 0.000", "C -1.742 1.006 -0.633", "C 0.000 -2.011 -0.633", "C 1.742 1.006 -0.633", "C 0.000 0.000 2.137", "C 0.000 0.000 -3.025", "Si -1.589 0.917 -2.475", "Si 0.000 -1.835 -2.475", "Si 1.589 0.917 -2.475", "Si 1.575 2.704 0.068", "Si 3.130 0.012 0.068", "Si -1.555 -2.716 0.068", "Si 1.555 -2.716 0.068", "Si -3.130 0.012 0.068", "Si -1.575 2.704 0.068", "Si -1.549 -0.894 2.624", "Si 0.000 1.789 2.624", "Si 1.549 -0.894 2.624"]}, "run_times": ["r²SCAN relaxation of the perfect crystal, in the DFT code (12 atoms): 18 s on 8 vCPUs (AMD EPYC).", "r²SCAN relaxation of a fault, with single points of it and of the perfect crystal, in the DFT code (24 atoms): 81 s on 16 vCPUs (Intel Xeon 6975P-C).", "a search of a guest's sites and forms on the learned potential PET-MAD (288 atoms): 196 s on 16 vCPUs (AMD EPYC).", "r²SCAN runs of the wide cell without a guest, in the DFT code, 2 runs (288 atoms): 24 to 174 s each on 16 vCPUs (AMD EPYC 9755).", "r²SCAN relaxation and single point of a guest at one site, in the DFT code, 6 runs (288 atoms): 219 to 527 s each on 16 vCPUs (AMD EPYC, Intel Xeon).", "HSE06 single points on r²SCAN's structures, in the DFT code (288 atoms): 2,033 s on 32 vCPUs (AMD EPYC 9755).", "PBEsol search for the perfect crystal's volume, in the DFT code (12 atoms): 4 s on 8 vCPUs (AMD EPYC).", "PBEsol single points on r²SCAN's structures, in the DFT code, 4 runs (288 atoms): 109 to 254 s each on 16 vCPUs (AMD EPYC 9755, Intel Xeon 6975P-C, Intel Xeon Platinum 8259CL)."]}